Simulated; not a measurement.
{"material": "amorphous Ge₃₅S₆₅", "family": "chalcogenide glasses", "design": {"Ge": 35, "As": 0, "Sb": 0, "Si": 0, "Ga": 0, "chalcogens": {"S": 100}}, "nominal_atomic_percent": {"Ge": 35, "S": 65.0}, "method": "One small cell of this glass, which a learned potential quenched from the melt. r²SCAN-D3 in the DFT code relaxed the atoms without spin, in a cell whose volume the potential had set, and HSE06 was run on the result. A gap lies between a cell's highest filled and lowest empty levels at Γ. The gap without tail states leaves about four orbitals per hundred atoms out of each band. The formation energy is from the elements' crystals, with no correction. The quench is many orders of magnitude faster than any real melt's, and the glass has no hydrogen or pores, so a deposited film may be denser or lighter. This composition may crystallise or unmix when it is really melted. In tests r²SCAN-D3 lowered the potential's resting cells by 20 to 75 meV/atom, so the potential's structures are approximate.", "check_against_measurements": "None of these values has been checked against measurements.", "atoms_in_the_cell": {"Ge": 28, "S": 52}, "shows_crystalline_order": false, "formation_energy_ev_per_atom": -0.293, "r2scan_gap_ev": 1.326, "r2scan_gap_without_tail_states_ev": 2.336, "hse06_gap_ev": 1.863, "hse06_gap_without_tail_states_ev": 3.024, "relaxation": {"converged": true, "steps": 24, "energy_change_ev": -2.398, "largest_force_left_ev_per_angstrom": 0.047}, "structure_from_the_learned_potential": {"cubic_cell_side_angstrom": 13.215, "positions_angstrom": {"Ge": [[9.821, 11.763, 4.417], [10.002, 11.605, 10.891], [7.916, 2.801, 3.025], [7.508, 11.509, 8.418], [12.28, 6.064, 10.374], [8.844, 8.483, 3.525], [7.381, 11.194, 4.834], [12.709, 1.78, 5.413], [9.283, 7.903, 11.083], [6.654, 12.42, 11.598], [0.658, 12.543, 3.247], [8.417, 5.905, 2.291], [0.826, 9.044, 9.843], [3.451, 6.903, 8.885], [1.814, 12.328, 9.378], [0.267, 11.277, 12.287], [3.289, 7.937, 2.539], [6.341, 5.995, 10.575], [5.114, 5.023, 2.588], [9.339, 5.19, 8.963], [2.007, 2.286, 7.852], [1.866, 9.618, 4.545], [3.279, 5.698, 13.01], [2.394, 4.829, 9.769], [3.01, 11.682, 1.373], [10.084, 2.935, 6.039], [4.945, 0.583, 8.89], [7.38, 12.761, 1.936]], "S": [[3.205, 4.368, 1.599], [7.866, 4.375, 10.43], [2.642, 0.189, 2.897], [7.194, 7.588, 11.866], [1.22, 7.827, 3.38], [9.733, 11.19, 8.695], [4.733, 4.71, 11.562], [0.31, 10.861, 8.635], [3.641, 12.149, 8.1], [5.693, 6.794, 8.597], [6.264, 11.52, 0.412], [8.763, 1.64, 4.733], [4.228, 2.55, 8.1], [8.233, 6.53, 4.425], [12.267, 0.845, 3.393], [11.914, 12.663, 11.522], [9.288, 7.473, 8.89], [0.97, 1.178, 9.486], [9.446, 11.923, 2.103], [12.87, 7.489, 8.759], [0.568, 11.121, 1.415], [6.688, 10.243, 6.771], [6.412, 10.707, 10.192], [11.349, 4.303, 9.36], [11.919, 3.867, 5.147], [2.672, 7.22, 6.765], [3.673, 10.109, 3.233], [5.111, 0.782, 11.119], [0.998, 5.534, 11.486], [1.14, 4.31, 7.893], [2.889, 9.245, 6.517], [8.677, 0.114, 11.475], [9.615, 4.069, 2.266], [3.639, 7.844, 0.332], [8.666, 4.38, 6.984], [4.695, 6.807, 3.846], [1.648, 1.386, 5.836], [11.269, 1.313, 7.071], [7.422, 1.638, 1.167], [6.003, 3.531, 3.976], [13.121, 9.136, 11.879], [2.288, 11.874, 11.52], [6.931, 9.556, 3.348], [3.027, 8.738, 10.125], [6.612, 5.531, 1.04], [10.486, 9.503, 4.564], [9.612, 9.861, 12.183], [9.475, 7.709, 1.521], [0.425, 11.223, 5.025], [6.157, 12.813, 3.838], [6.995, 0.42, 7.972], [10.832, 6.569, 12.016]]}}, "structure_relaxed_by_dft": {"cubic_cell_side_angstrom": 13.215, "positions_angstrom": {"Ge": [[10.035, 11.724, 4.586], [9.757, 11.54, 10.972], [7.968, 2.711, 2.91], [7.339, 11.453, 8.594], [12.171, 6.188, 10.151], [9.264, 8.336, 3.719], [7.647, 10.94, 5.074], [13.152, 2.142, 5.07], [9.073, 7.706, 10.839], [6.418, 12.302, 11.824], [1.055, 12.74, 2.673], [8.582, 5.937, 2.353], [0.681, 9.331, 9.919], [3.339, 7.453, 8.786], [1.695, 12.628, 9.598], [13.205, 11.451, 12.44], [3.054, 7.502, 2.852], [6.119, 5.916, 10.26], [5.3, 4.939, 2.865], [9.252, 5.069, 8.659], [2.245, 2.462, 7.842], [1.97, 9.82, 4.44], [2.824, 4.804, 0.272], [2.439, 5.495, 9.858], [3.447, 10.962, 0.974], [10.403, 2.937, 5.682], [4.954, 0.648, 9.143], [7.227, 12.562, 2.303]], "S": [[4.111, 3.555, 1.614], [7.547, 4.227, 9.896], [3.131, 13.017, 2.012], [7.058, 7.309, 11.74], [0.998, 8.002, 3.63], [9.576, 11.318, 8.768], [4.241, 4.838, 11.143], [0.183, 11.206, 8.796], [3.549, 12.294, 8.418], [5.499, 7.037, 8.436], [5.958, 11.354, 0.647], [9.282, 1.571, 4.289], [4.416, 2.61, 8.264], [9.02, 6.235, 4.513], [13.12, 1.417, 2.929], [11.611, 12.711, 11.536], [9.062, 7.342, 8.608], [0.946, 1.497, 9.362], [9.271, 11.809, 2.273], [12.711, 7.847, 8.741], [13.141, 11.224, 1.449], [6.628, 10.167, 6.977], [6.249, 10.63, 10.376], [11.387, 4.496, 8.922], [12.082, 4.112, 4.782], [2.438, 7.575, 6.761], [3.88, 9.663, 3.189], [5.022, 0.794, 11.381], [0.754, 5.543, 11.342], [1.662, 4.59, 7.944], [2.526, 9.646, 6.576], [8.469, 13.101, 11.933], [9.206, 3.978, 1.557], [3.177, 7.082, 0.719], [8.727, 3.792, 6.892], [3.948, 6.049, 4.259], [2.07, 1.938, 5.673], [11.714, 1.34, 6.579], [6.944, 1.379, 1.446], [6.511, 3.713, 4.263], [13.156, 9.281, 12.003], [1.923, 12.4, 11.824], [7.193, 9.116, 3.84], [2.92, 9.188, 10.096], [6.484, 6.369, 1.686], [10.842, 9.522, 4.617], [9.531, 9.603, 12.004], [9.701, 7.678, 1.588], [0.878, 11.711, 4.655], [6.123, 12.419, 4.191], [6.966, 0.408, 8.264], [10.65, 6.408, 11.773]]}}, "run_times": ["a learned potential's quench at 0.5 K/ps in LAMMPS, 4 melts to a run, 4 runs (400 atoms): 4,662 to 6,263 s each on 4 vCPUs (AMD EPYC, Intel Xeon).", "a learned potential's quench of 6 small cells in LAMMPS (80 atoms): 320 s on 4 vCPUs (AMD EPYC).", "r²SCAN-D3 relaxation, 6 runs (80 atoms): 56 to 293 s each on 16 vCPUs (AMD EPYC, Intel Xeon).", "r²SCAN-D3 single point, 6 runs (80 atoms): 6 to 23 s each on 16 vCPUs (AMD EPYC, Intel Xeon).", "HSE06 single point, 6 runs (80 atoms): 16 to 24 s each on 16 vCPUs (AMD EPYC, Intel Xeon)."]}